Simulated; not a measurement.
{"reaction": "CoCp2 + CH3OH → Co(CH3O)Cp + CpH", "what": "Protolysis in the gas: the CH3O of CH3OH takes the place of Cp on Co, and that leaves with its H.", "abbreviations": {"CpH": "cyclopentadiene, C5H6", "Cp": "cyclopentadienyl, C5H5"}, "about": "One reaction of two uncharged molecules in the gas. The first is a precursor for atomic layer or chemical vapour deposition, a fragment of one or the product of its earlier exchanges, and the other a co-reactant, etchant, by-product or radical that it may meet. Such reactions run where doses overlap, and are only analogues of those on a surface. The reaction was listed by rule, so the same pair may react faster in another way, and its molecules may never have been made. Each is taken as a monomer, though some, such as BH3 and many of Al's, dimerise. Formulas show which atoms are joined, and no multiple bonds.", "method": {"program": "PySCF 2.15.1, in Gaussian basis sets with density fitting. Elements beyond Kr have scalar-relativistic core potentials, and lighter ones no relativity.", "search": "The learned potential OrbMol-v2 searched each molecule's shapes, conformers and spins. It sought the path from random guesses with the bonds half made, and by drawing the free molecules together, and followed each saddle down on both sides. Isomers of one complex are taken to interconvert freely.", "structures": "The lowest few forms of each molecule and the lowest path's saddles were relaxed in ωB97X-D3(BJ), in def2-TZVP with def2-SVP on C and H. So were that path's intermediates, and the reactants' complex and the deepest one where the potential binds them by over 34 kJ/mol, in one whole spin. That functional also gave the harmonic vibrations (by finite differences), the dipoles, the Mayer bond orders and the Hirshfeld charges, whose free atoms are spherical, spin-restricted Hartree–Fock ones.", "energies": "Single points on those structures in def2-TZVPD, with no counterpoise correction. ωB97M-V is the main method, and each molecule has the spin that is lowest in it. Open shells are unrestricted, and so is a singlet saddle, pair's complex or molecule with a partly filled d shell, where ωB97X-D3(BJ) finds that lower. Those states were tested for stability only in that functional, from which the others start. The d⁰ molecules of Cr, Ru and Os were tested too, unless a doubt says otherwise, but are taken as open shells only where all four functionals prefer that by 8 kJ/mol or more, since exact exchange favours it. Other singlet molecules are restricted and untested. r²SCAN has no exact exchange, and usually puts barriers too low. Spin–orbit coupling is left out, but for the levels of free O, OH and halogen atoms, which are from separate first-order PBE0 runs in our DFT code.", "thermal_terms": "Ideal gases at 1 bar, of rigid rotors with unscaled harmonic vibrations, each in one conformer. The entropy of modes under about 100 cm⁻¹ is damped by Grimme's formula. All the methods share these terms.", "rates": "Transition-state theory from the free reactants over each saddle, with Eckart's tunnelling. That is in series with their meeting, as hard spheres 5 Å across, and with the products' parting, by detailed balance with such a meeting (or for a single product, with its falling apart at kT/h). They're forward rates, in the limit of high pressure, with any complex in a steady state. An error of 10 kJ/mol changes one eightfold at 300 °C. The shared entropies' error can be tenfold too, and isn't in the spread."}, "known_errors": ["Against measurements on small molecules, ωB97M-V missed three of our five marks. Its reaction enthalpies are off by 7 kJ/mol on average (8%) in 27 cases with no transition metal, which passed, and by 20 (24%) in 14 with one, which missed. Its 16 rates of abstraction are off threefold on average, which passed. Its 12 other rates are off twentyfold, and their changes between like cases by 106%, which missed. The worst are its only two of transition metals: Ti(NMe2)4 with NH3 is ten million times too slow, for no known reason, and Fe(CO)4 with H2, which changes spin, 20,000 times too fast. Its 20 activation energies are off by 7 kJ/mol (42%), which missed. In that order CCSD(T), which lacks that Ti case, is off by 6%, 16%, elevenfold, eightfold and 21%. Four more cases have no calculated rate. Nearly all the rates are of silanes and germanes, and none is of Mo, W, Ru, Rh or Ir, nor of an exchange between centres, a silylation, an addition to an oxo or a transfer of O.", "In 47 random cases with a rate, most of them small, a separate search from other random starts gave one over ten times higher in 1 (2%), by 300,000 times, and over ten times lower in 2.", "DFT refines only the potential's lowest saddle for a stage, unless that fails. "], "molecules": {"CoCp2": {"spin": "doublet", "other_spins_over_it_kJ_mol": {"quartet": {"ωB97M-V": 6.2, "PW6B95-D3(BJ)": 14.9, "PBE0-D3(BJ)": 9.6, "r²SCAN-D4": 52.0}}, "reacting_bonds": ["Co–C 2.08 Å, order 0.49; summed over that group's 5 donor atoms, 2.18"], "charges_e": ["Co +0.12"], "dipole_D": 0.0, "symmetry_number": 10}, "CH3OH": {"spin": "singlet", "reacting_bonds": ["H–O 0.96 Å, order 0.98"], "dipole_D": 1.78, "symmetry_number": 1}, "Co(CH3O)Cp": {"spin": "quartet", "reacting_bonds": ["Co–O 1.77 Å, order 0.96"], "charges_e": ["Co +0.37"], "dipole_D": 1.28, "symmetry_number": 1}, "CpH": {"spin": "singlet", "reacting_bonds": ["H–C 1.11 Å, order 0.92"], "dipole_D": 0.49, "symmetry_number": 2}}, "reaction_enthalpy_at_298_K_kJ_mol": {"ωB97M-V": 86.9, "PW6B95-D3(BJ)": 99.3, "PBE0-D3(BJ)": 87.7, "r²SCAN-D4": 125.8, "range": "38.9 kJ/mol, 39% of their mean size", "signs": "agree"}, "of_which_zero_point_kJ_mol": -2.4, "reaction_entropy_at_298_K_J_mol_K": 47.5, "ωB97M-V_reaction_free_energy_at_1_bar_kJ_mol": {"100 °C": 69.5, "200 °C": 65.3, "300 °C": 61.2, "400 °C": 57.3}, "paths": [{"whole_spin": "doublet", "tries": 184, "path": "The lowest found. A lower one may exist.", "stages": [{"saddle_between": "the reactants' complex and the products' complex, by descents on the potential, whose saddle is like this one", "imaginary_mode_cm-1": "939i", "enthalpy_over_the_free_reactants_at_298_K_kJ_mol": {"ωB97M-V": 99.3, "PW6B95-D3(BJ)": 107.6, "PBE0-D3(BJ)": 89.4, "r²SCAN-D4": 78.3, "range": "29.3 kJ/mol, 31% of their mean size", "signs": "agree"}, "of_which_zero_point_kJ_mol": -5.0, "entropy_at_298_K_J_mol_K": -156.9, "parting": ["Co–C 2.19 Å, order 0.41; summed over that group's 5 donor atoms, 0.87", "H–O 1.37 Å, order 0.27"], "forming": ["Co–O 1.87 Å, order 0.60", "H–C 1.27 Å, order 0.60"], "charge_on_the_first_reactants_atoms_e": 0.08, "spin_on_them": 0.99, "structure_Å": "Co 0.00 0.00 0.00; C 0.95 1.59 -1.06; H 1.95 1.96 -0.84; C -0.26 2.03 -0.47; H -0.36 2.82 0.28; C -1.35 1.28 -1.02; H -2.40 1.39 -0.76; C -0.81 0.33 -1.92; H -1.36 -0.42 -2.49; C 0.62 0.50 -1.91; H 1.33 -0.12 -2.45; C -0.87 -2.10 2.51; H -1.09 -3.16 2.65; C 0.47 -1.51 2.66; H 1.22 -1.88 3.36; C 0.29 -0.09 2.39; H 1.04 0.68 2.56; C -1.02 0.11 1.94; H -1.50 1.08 1.82; C -1.73 -1.16 2.02; H -2.76 -1.32 1.72; C 0.55 -2.70 -0.69; H 0.60 -2.43 -1.76; H 1.23 -3.55 -0.53; H -0.48 -3.03 -0.47; O 0.94 -1.62 0.12; H 0.85 -1.80 1.48"}], "lowest_complexes_found": [{"what": "the products' complex", "enthalpy_over_the_free_reactants_at_298_K_kJ_mol": {"ωB97M-V": 53.4, "PW6B95-D3(BJ)": 61.9, "PBE0-D3(BJ)": 51.3, "r²SCAN-D4": 29.9, "range": "32.0 kJ/mol, 65% of their mean size", "signs": "agree"}, "entropy_at_298_K_J_mol_K": -160.2, "parting": ["Co–C 2.11 Å, order 0.53; summed over that group's 5 donor atoms, 1.07", "H–O 4.49 Å, order 0.00"], "forming": ["Co–O 1.80 Å, order 0.91", "H–C 1.10 Å, order 0.92"], "charge_on_the_first_reactants_atoms_e": 0.21, "spin_on_them": 0.93}]}, {"whole_spin": "quartet", "tries": 144, "path": "The lowest found. A lower one may exist.", "stages": [{"saddle_between": "the reactants' complex and the products' complex, by descents on the potential, whose saddle is like this one", "imaginary_mode_cm-1": "939i", "enthalpy_over_the_free_reactants_at_298_K_kJ_mol": {"ωB97M-V": 68.8, "PW6B95-D3(BJ)": 80.9, "PBE0-D3(BJ)": 58.8, "r²SCAN-D4": 89.9, "range": "31.1 kJ/mol, 42% of their mean size", "signs": "agree"}, "of_which_zero_point_kJ_mol": -9.9, "entropy_at_298_K_J_mol_K": -132.1, "parting": ["Co–C 2.40 Å, order 0.27; summed over that group's 5 donor atoms, 0.69", "H–O 1.35 Å, order 0.28"], "forming": ["Co–O 1.90 Å, order 0.58", "H–C 1.29 Å, order 0.59"], "charge_on_the_first_reactants_atoms_e": 0.1, "spin_on_them": 2.9, "structure_Å": "Co 0.00 0.00 0.00; C 1.19 -0.12 1.92; H 0.84 -0.66 2.80; C 1.02 1.27 1.67; H 0.48 1.97 2.30; C 1.63 1.57 0.42; H 1.65 2.54 -0.07; C 2.20 0.36 -0.09; H 2.75 0.26 -1.03; C 1.94 -0.68 0.84; H 2.26 -1.72 0.75; C -0.39 -2.06 -1.16; H 0.64 -2.34 -1.40; C -1.06 -2.31 0.11; H -0.60 -2.76 1.00; C -2.37 -1.90 -0.01; H -3.13 -1.94 0.78; C -2.56 -1.30 -1.32; H -3.53 -1.26 -1.83; C -1.31 -1.51 -2.03; H -1.11 -1.21 -3.06; C -2.13 2.06 0.11; H -2.69 1.75 1.01; H -2.83 2.59 -0.56; H -1.35 2.78 0.42; O -1.55 0.96 -0.54; H -2.30 -0.09 -0.98"}]}], "rates": {"whole_spin": "quartet", "°C": [100, 200, 300, 400], "log10_rate_constant_cm3_per_molecule_and_s": {"ωB97M-V": [-23.0, -20.9, -19.5, -18.5], "PW6B95-D3(BJ)": [-24.7, -22.2, -20.6, -19.4], "PBE0-D3(BJ)": [-21.6, -19.8, -18.6, -17.7], "r²SCAN-D4": [-26.0, -23.2, -21.4, -20.1], "range": [4.4, 3.4, 2.8, 2.4]}, "ωB97M-V_log10_chance_per_collision": [-13.7, -11.6, -10.2, -9.2], "ωB97M-V_limited_at_300_°C_by": "a saddle", "ωB97M-V_tunnelling_factor_at_the_highest_saddle": [1.0, 1.0, 1.0, 1.0]}, "doubts": ["Some of these results are doubtful; see the notes after them."], "notes_on_the_results": {"doubts": ["The rate is the quartet path's, which the reactants in their lowest spins can reach only by a change of spin. That crossing wasn't calculated, and can make it far slower.", "The doublet path, which the reactants enter with no crossing, gives a log10 rate constant of -23.3 at 300 °C in ωB97M-V, which is what would remain if they never crossed on the way in."]}, "run_times": ["search over shapes, conformers and spins, with the learned potential OrbMol-v2, 4 runs (6 to 21 atoms): 12 to 168 s each on 4 vCPUs (AMD EPYC, Intel Xeon).", "ωB97X-D3(BJ) relaxations and vibrations, and single points in four functionals, in PySCF, 2 runs (16 to 21 atoms): 3,849 to 5,357 s each on 8 vCPUs (AMD EPYC).", "ωB97X-D3(BJ) relaxations and vibrations, and single points in four functionals, in PySCF, 2 runs (6 to 11 atoms): 31 to 154 s each on 4 vCPUs (AMD EPYC).", "search for a reaction's path, with the learned potential OrbMol-v2, 4 runs (27 atoms): 584 to 1,329 s each on 16 vCPUs (AMD EPYC, Intel Xeon).", "ωB97X-D3(BJ) saddle search and vibrations, and single points in four functionals, in PySCF, 2 runs (27 atoms): 4,440 to 4,691 s each on 16 vCPUs (AMD EPYC).", "ωB97X-D3(BJ) relaxation of a complex, its vibrations, and single points in four functionals, in PySCF (27 atoms): 5,934 s on 16 vCPUs (AMD EPYC)."]}